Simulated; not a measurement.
{"material": "Im-3m Mo(111) on C2/c CaGa₄O₇(20-1)", "family": "metals on semiconductors and insulators", "design": {"substrate": "CaGa4O7", "film": "Mo", "fit": 1}, "method": "One abrupt interface between two stoichiometric slabs in vacuum, at 0 K, with the film strained to the substrate. Each crystal was relaxed beforehand in r²SCAN+rVV10 in VASP. The learned potential PET-MAD ranked its faces and endings, and with D3 chose the arrangement, and but for a ferromagnet set the film's thinning and inner displacements and each slab's far face, which DFT holds as they are. r²SCAN+rVV10 in our DFT code (PAW, 480 eV, dipole correction) relaxed up to 6 Å on each side of the interface, and the same atoms of each slab alone, for up to three pairs of endings. The values are those of the pair with the highest work of separation less what its two cuts cost in the potential. Band edges are those of the unstrained bulk crystals in HSE06, plus any spin–orbit shift from r²SCAN in VASP, lined up by the atoms' potentials in each slab's middle, and followed to the interface along any field there.", "check_against_measurements": {"summary": "The barriers were compared with published measurements on 249 pairs, whatever face was measured and with a pair's two barriers related by its measured gap, and were 0.45 eV off for electrons and 0.53 for holes (root mean square), with the largest misses on wide gaps. Their differences between two substrates under one metal beat predicting none, though for electrons only narrowly without the gaps of over 5 eV, but those between two metals on one substrate didn't: they were 0.44 eV off against 0.38, though 70% of those measured at 0.2 eV or more had the right sign. The works were compared with those of 62 pairs, mostly from liquid drops on ceramics or glass and then raised by 28% (the median by which the solid metals' calculated surface energies exceed their liquids' measured surface tensions), and were 0.76 J/m² too high on average, most of all on nitrides, SiC and diamond, and their differences were worse than predicting none (1.04 against 0.54 J/m²). The dipole is unchecked. Where two metals' barriers were calculated to differ by 0.65 eV or more, the measured difference was typically a third of that, so a ranking of metals is the calculation's, and may not hold in real contacts. The 25 electron barriers that were calculated at 0.6 eV or less, with 1.5 eV or more for holes, were 0.5 eV too low on average. About a fifth of the library was added after this comparison: most of its magnets, ordered alloys and semimetals, every crystal of over 24 atoms, and those with Pr, Nd or a noble gas. Eleven electron barriers with those metals, seven of them Cr's, were then 0.77 eV off, or 0.43 without Cr on BN, which was 2.2 eV too low. Three more were stopped unfinished.", "properties": {"electron barrier": {"bar": "missed, with an error in a change of substrate of 0.63 eV, against a bar of 0.40 and 1.31 for predicting no change", "least_change_taken_as_resolved": "0.65 eV"}, "hole barrier": {"bar": "missed, with an error in a change of substrate of 0.80 eV, against a bar of 0.40 and 1.71 for predicting no change", "least_change_taken_as_resolved": "0.8 eV"}}, "failed": {"a barrier's change between two metals on one substrate": "an error of 0.44 eV, against a bar of 0.40 and 0.38 for predicting no change", "work of separation": "an error in a change of 1.04 J/m², against a bar of 0.45 and 0.54 for predicting no change"}}, "warnings": ["Nothing tests whether the two crystals would react, or whether this interface could be grown. Other faces, endings or oxygen contents can give very different values."], "caution": "Some of these results are doubtful; see the notes after them.", "substrate": {"formula": "CaGa4O7", "space_group": "C2/c", "lattice_lengths_A": [13.099, 9.117, 5.619], "face": "(20-1)", "cells_in_the_ending": 1, "outer_planes_before_relaxing": "Ga₂, O₂ at 0.6 Å, CaO₂ at 1.1 Å, O₂ at 1.6 Å", "hse06_gap_eV": 4.48, "spin_orbit_coupling_included": true, "bare_ionisation_energy_eV": 7.5, "bare_electron_affinity_eV": 3.02}, "film": {"formula": "Mo", "space_group": "Im-3m", "lattice_lengths_A": [3.149, 3.149, 3.149], "face": "(111)", "cells_in_the_ending": 1, "outer_planes_before_relaxing": "Mo, Mo at 0.9 Å, Mo at 1.8 Å, Mo at 2.7 Å", "bare_work_function_eV": 3.99}, "fit": "4 cells of Mo(111) on 1 of CaGa₄O₇(20-1), with [10-1] along [112], in 68.0 Å² and 148 atoms; the film is strained by +2.4% and −3.4% in the plane and +0.5% along its normal", "values": {"electron_barrier_eV": 0.71, "hole_barrier_eV": 3.78, "work_of_separation_J_per_m2": 2.31, "shortest_distance_across_A": 1.91, "interface_dipole_eV": 0.27}, "standard_errors": {}, "definitions": {"electron_barrier_eV": "The substrate's conduction edge less the Fermi level.", "hole_barrier_eV": "The Fermi level less the substrate's valence edge.", "work_of_separation_J_per_m2": "The energy to part the interface into two relaxed slabs, with the film still strained.", "shortest_distance_across_A": "The shortest distance between an atom of the substrate and one of the film.", "interface_dipole_eV": "How far joining raises the film's levels against the substrate's, from where a common vacuum level puts them."}, "search": ["the learned potential PET-MAD, with D3's dispersion, relaxed 32 placings, and has a work of separation of 2.34 J/m² for this one", "CaGa₄O₇ ends, before relaxing and in one cell of its face, in Ga₂, O₂ at 0.6 Å, CaO₂ at 1.1 Å, O₂ at 1.6 Å"], "other_endings": [], "bonding": "shortest distance across 1.91 Å (Mo–O, the film's atom first); contacts within 1.17 times their covalent radii and 0.7 Å of both atoms' shortest: Mo–O 8.8 per nm² at 1.91–2.35 Å, Mo–Ga 14.7 per nm² at 2.48–3.15 Å, Mo–Ca 1.5 per nm² at 3.65 Å", "structure": {"cell_A": [[8.737, 0.0, 0.0], [3.98, 7.778, 0.0], [0.0, 0.0, 44.8]], "symbols": "Ga Ga O O O Ca O O O O Ga Ga Ga Ga O O O Ca O O O O Ga Ga Ga Ga O O O Ca O O O O Ga Ga Ga Ga O O O Ca O O O O Ga Ga Ga Ga O O O Ca O O O O Ga Ga Ga Ga O O O Ca O O O O Ga Ga Ga Ga O O O Ca O O O O Ga Ga Ga Ga O O O Ca O O O O Ga Ga Mo Mo Mo Mo Mo Mo Mo Mo Mo Mo Mo Mo Mo Mo Mo Mo Mo Mo Mo Mo Mo Mo Mo Mo Mo Mo Mo Mo Mo Mo Mo Mo Mo Mo Mo Mo Mo Mo Mo Mo Mo Mo Mo Mo Mo Mo Mo Mo Mo Mo Mo Mo", "substrate_atoms": 96, "positions_from_the_learned_potential_A": [[7.33, 5.47, 7.92], [5.01, 7.26, 7.82], [6.1, 6.18, 6.89], [1.76, 1.06, 8.22], [3.52, 6.62, 8.48], [4.21, 1.07, 8.74], [8.73, 6.38, 8.58], [7.61, 4.02, 8.95], [4.65, 3.27, 9.24], [6.4, 1.18, 9.31], [6.32, 2.95, 9.81], [9.12, 5.04, 9.87], [11.44, 7.6, 9.76], [1.41, 1.77, 9.91], [10.17, 3.58, 10.12], [3.01, 1.19, 10.61], [8.84, 0.71, 10.76], [3.53, 4.3, 10.83], [10.7, 6.25, 10.81], [8.19, 5.68, 11.37], [6.59, 3.27, 11.61], [5.1, 5.8, 11.78], [6.69, 4.99, 12.22], [9.57, 6.57, 12.26], [4.61, 7.48, 12.25], [3.53, 1.27, 12.33], [5.1, 0.45, 12.73], [3.7, 3.01, 12.88], [2.01, 0.55, 13.16], [6.73, 1.92, 13.43], [11.94, 7.7, 13.43], [10.11, 5.5, 13.69], [7.18, 5.1, 13.98], [8.79, 2.7, 14.17], [8.82, 4.47, 14.59], [11.51, 6.37, 14.62], [1.27, 1.45, 14.63], [3.96, 3.34, 14.66], [3.99, 5.12, 15.07], [5.6, 2.72, 15.27], [2.67, 2.31, 15.55], [6.05, 5.89, 15.81], [0.84, 0.11, 15.81], [10.77, 7.27, 16.08], [9.07, 4.85, 16.36], [7.67, 7.37, 16.56], [9.26, 6.58, 16.97], [8.2, 0.34, 17.0], [3.13, 1.24, 17.01], [6.05, 2.78, 17.04], [7.64, 2.0, 17.46], [6.24, 4.52, 17.65], [4.54, 2.1, 17.94], [9.27, 3.47, 18.2], [1.75, 1.47, 18.2], [3.91, 7.05, 18.46], [9.72, 6.64, 18.75], [2.58, 4.25, 18.94], [11.35, 6.02, 19.36], [1.32, 0.14, 19.39], [3.8, 3.0, 19.4], [6.49, 4.89, 19.43], [6.52, 6.66, 19.84], [8.13, 4.27, 20.04], [5.2, 3.86, 20.32], [8.58, 7.44, 20.59], [3.37, 1.66, 20.59], [9.26, 1.07, 20.79], [11.66, 6.37, 21.12], [6.21, 1.18, 21.31], [7.77, 0.35, 21.65], [1.93, 1.92, 21.66], [5.67, 2.84, 21.8], [8.53, 4.3, 21.84], [10.14, 3.52, 22.27], [8.99, 6.02, 22.4], [7.05, 3.62, 22.85], [2.98, 5.06, 23.01], [4.29, 3.12, 22.97], [2.38, 0.78, 23.08], [8.2, 0.24, 23.43], [5.06, 5.67, 23.75], [5.11, 7.47, 23.93], [3.68, 1.75, 24.0], [6.26, 4.46, 24.39], [9.02, 6.57, 24.12], [5.01, 0.58, 24.26], [10.54, 6.4, 25.28], [7.76, 5.49, 24.91], [6.96, 1.2, 25.1], [5.93, 3.38, 25.92], [3.07, 2.68, 25.44], [1.66, 0.04, 25.65], [8.82, 2.43, 25.6], [1.73, 1.8, 26.42], [8.13, 5.59, 26.74], [3.98, 2.87, 37.91], [6.23, 1.57, 37.19], [4.13, 0.29, 36.45], [3.99, 2.88, 35.45], [6.23, 1.58, 34.55], [4.12, 0.29, 33.66], [3.99, 2.88, 32.7], [6.23, 1.59, 31.77], [4.12, 0.32, 30.85], [4.01, 2.88, 29.9], [6.26, 1.56, 29.01], [4.19, 0.3, 28.15], [4.14, 2.84, 27.25], [5.97, 6.76, 37.91], [8.22, 5.46, 37.19], [6.12, 4.18, 36.45], [5.98, 6.77, 35.45], [8.22, 5.47, 34.55], [6.11, 4.18, 33.66], [5.98, 6.77, 32.7], [8.22, 5.48, 31.81], [6.09, 4.17, 30.88], [5.98, 6.77, 29.99], [8.23, 5.49, 29.24], [6.12, 4.23, 28.08], [5.9, 6.89, 27.42], [8.34, 2.87, 37.91], [1.86, 1.57, 37.19], [8.49, 0.29, 36.45], [8.36, 2.88, 35.45], [1.87, 1.58, 34.55], [8.49, 0.29, 33.66], [8.36, 2.88, 32.7], [1.88, 1.59, 31.77], [8.49, 0.28, 30.88], [8.33, 2.9, 30.02], [1.87, 1.59, 29.04], [8.42, 0.28, 28.27], [8.33, 2.93, 27.37], [10.33, 6.76, 37.91], [3.85, 5.46, 37.19], [10.48, 4.18, 36.45], [10.35, 6.77, 35.45], [3.86, 5.47, 34.55], [10.48, 4.18, 33.66], [10.35, 6.77, 32.7], [3.87, 5.46, 31.76], [10.5, 4.17, 30.86], [10.35, 6.75, 30.01], [3.89, 5.45, 29.0], [10.46, 4.19, 28.23], [10.48, 6.61, 27.22]], "relaxed_positions_A": [[7.33, 5.47, 7.92], [5.01, 7.26, 7.82], [6.1, 6.18, 6.89], [1.76, 1.06, 8.22], [3.52, 6.62, 8.48], [4.21, 1.07, 8.74], [8.73, 6.38, 8.58], [7.61, 4.02, 8.95], [4.65, 3.27, 9.24], [6.4, 1.18, 9.31], [6.32, 2.95, 9.81], [9.12, 5.04, 9.87], [11.44, 7.6, 9.76], [1.41, 1.77, 9.91], [10.17, 3.58, 10.12], [3.01, 1.19, 10.61], [8.84, 0.71, 10.76], [3.53, 4.3, 10.83], [10.7, 6.25, 10.81], [8.19, 5.68, 11.37], [6.59, 3.27, 11.61], [5.1, 5.8, 11.78], [6.69, 4.99, 12.22], [9.57, 6.57, 12.26], [4.61, 7.48, 12.25], [3.53, 1.27, 12.33], [5.1, 0.45, 12.73], [3.7, 3.01, 12.88], [2.01, 0.55, 13.16], [6.73, 1.92, 13.43], [11.94, 7.7, 13.43], [10.11, 5.5, 13.69], [7.18, 5.1, 13.98], [8.79, 2.7, 14.17], [8.82, 4.47, 14.59], [11.51, 6.37, 14.62], [1.27, 1.45, 14.63], [3.96, 3.34, 14.66], [3.99, 5.12, 15.07], [5.6, 2.72, 15.27], [2.67, 2.31, 15.55], [6.05, 5.89, 15.81], [0.84, 0.11, 15.81], [10.77, 7.27, 16.08], [9.07, 4.85, 16.36], [7.67, 7.37, 16.56], [9.26, 6.58, 16.97], [8.2, 0.34, 17.0], [3.13, 1.24, 17.01], [6.05, 2.78, 17.04], [7.64, 2.0, 17.46], [6.24, 4.52, 17.65], [4.54, 2.1, 17.94], [9.27, 3.47, 18.2], [1.75, 1.47, 18.2], [3.91, 7.05, 18.46], [9.72, 6.64, 18.75], [2.58, 4.25, 18.94], [11.35, 6.02, 19.36], [1.32, 0.14, 19.39], [3.8, 3.0, 19.4], [6.49, 4.89, 19.43], [6.52, 6.66, 19.84], [8.13, 4.27, 20.04], [5.2, 3.86, 20.32], [8.58, 7.44, 20.59], [3.37, 1.66, 20.59], [9.26, 1.09, 20.77], [11.63, 6.38, 21.12], [6.21, 1.2, 21.27], [7.77, 0.36, 21.64], [1.92, 1.93, 21.66], [5.65, 2.84, 21.8], [8.52, 4.3, 21.86], [10.13, 3.54, 22.25], [8.94, 6.03, 22.39], [7.03, 3.61, 22.84], [2.95, 5.09, 23.08], [4.25, 3.14, 22.93], [2.39, 0.79, 23.05], [8.22, 0.25, 23.41], [5.06, 5.67, 23.72], [5.13, 7.47, 23.9], [3.69, 1.77, 23.98], [6.25, 4.46, 24.38], [8.99, 6.6, 24.12], [5.04, 0.62, 24.15], [10.51, 6.43, 25.24], [7.72, 5.51, 24.91], [6.98, 1.17, 25.08], [5.85, 3.4, 25.89], [3.07, 2.67, 25.42], [1.74, 0.04, 25.6], [8.81, 2.43, 25.6], [1.74, 1.78, 26.4], [8.18, 5.55, 26.72], [3.94, 2.82, 37.9], [6.2, 1.53, 37.18], [4.09, 0.24, 36.45], [3.96, 2.83, 35.44], [6.2, 1.53, 34.55], [4.09, 0.24, 33.65], [3.96, 2.84, 32.69], [6.21, 1.55, 31.79], [4.11, 0.29, 30.86], [4.02, 2.86, 29.92], [6.27, 1.54, 29.03], [4.18, 0.28, 28.15], [4.14, 2.86, 27.24], [5.93, 6.71, 37.9], [8.19, 5.42, 37.18], [6.08, 4.13, 36.45], [5.95, 6.72, 35.44], [8.19, 5.42, 34.55], [6.08, 4.13, 33.65], [5.95, 6.72, 32.69], [8.21, 5.45, 31.81], [6.09, 4.13, 30.9], [5.98, 6.73, 29.99], [8.25, 5.47, 29.2], [6.12, 4.18, 28.09], [5.91, 6.87, 27.36], [8.31, 2.82, 37.9], [1.83, 1.53, 37.18], [8.46, 0.24, 36.45], [8.33, 2.83, 35.44], [1.83, 1.53, 34.55], [8.46, 0.24, 33.65], [8.33, 2.84, 32.69], [1.87, 1.56, 31.78], [8.49, 0.25, 30.9], [8.33, 2.88, 30.03], [1.9, 1.59, 29.04], [8.46, 0.24, 28.29], [8.35, 2.88, 27.39], [10.3, 6.71, 37.9], [3.82, 5.42, 37.18], [10.45, 4.13, 36.45], [10.32, 6.72, 35.44], [3.82, 5.42, 34.55], [10.45, 4.13, 33.65], [10.32, 6.72, 32.69], [3.85, 5.43, 31.78], [10.5, 4.14, 30.87], [10.35, 6.73, 30.02], [3.92, 5.42, 29.02], [10.5, 4.18, 28.21], [10.52, 6.62, 27.24]], "largest_force_eV_per_A": 0.052}, "notes_on_the_results": {"known_limit": "An outer plane is only partly filled on CaGa₄O₇(20-1) (which keeps Ga₂ of a plane of Ga₄). Such a face's bare levels may be far from a real surface's, and so may the line-up where the crystals hardly bond. The crystals have begun to react or mix, which the values include, where atoms have lost at least half of their shortest bonds to their own crystal and are bonded to the other: 1 O of CaGa₄O₇ (from Ga to Mo) and 1 Ga of CaGa₄O₇ (from O to Mo). Against measurements of liquid metals on crystals with a gap, this method's works of separation did worse than predicting no change. They are those of ideal, clean faces, and can be many times the measured ones, above all on diamond, SiC and nitrides.", "warnings": ["The interface has rearranged, moving an atom of Ga in CaGa₄O₇ by 1.2 Å. The work includes that, and another search could end elsewhere."]}, "run_times": ["structure search with the learned potential PET-MAD and D3 (148 atoms): 362 s on 16 vCPUs (AMD EPYC).", "r²SCAN+rVV10 potentials and edges of a bulk crystal in our DFT code (24 atoms): 10 s on 16 vCPUs (AMD EPYC).", "HSE06 band edges of a bulk crystal in our DFT code (24 atoms): 11 s on 60 vCPUs (AMD EPYC).", "r²SCAN+rVV10 relaxation of a slab in our DFT code, 3 runs (52 to 148 atoms): 40 to 422 s each on 16 vCPUs (AMD EPYC, Intel Xeon).", "r²SCAN+rVV10 single point of a slab in our DFT code, 3 runs (52 to 148 atoms): 18 to 305 s each on 16 vCPUs (AMD EPYC, Intel Xeon)."]}